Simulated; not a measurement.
{"series": "O replaced by 2 X (2.8 per nm², or 3/4 for each (1×1) cell of the unreconstructed face), on a rearranged form of bare monoclinic HfO₂(001)", "what_changes": "the halogen X", "about": "These values are gathered from the members' own records, and the series may have further members that aren't given here. A pair of members is compared in the methods that have both. The methods disagree on it if two put it in opposite orders, each by more than any stated margin, and it's otherwise too close to tell if one is within that margin. Signs are counted likewise. A percentage is null where the mean size is within the margin. Agreement between methods doesn't show that they're right.", "quantities": [{"quantity": "the mean energy of O(surface) + 2 HX(g) → 2 X(surface) + H₂O(g), in eV", "methods_and_checks": ["r²SCAN+rVV10, on the lowest structures that a search on learned potentials and DFT's relaxations found. A mean or a change counts from the starting surface. RPBE, rev-vdW-DF2 and HSE06 are single points on the r²SCAN+rVV10 structures and lattice, and of those only rev-vdW-DF2 has dispersion. The cell keeps the untreated lattice, so a modified layer can be strained. Energies have no zero-point, thermal or spin–orbit terms, and none is a barrier. These values haven't been checked against measurements. The starting surface is a rearranged form, which a search with nothing added found below the surface as it was first made."], "members": [{"member": "F", "note": "The added atoms lie on the surface, and break none of its back bonds.", "r²SCAN+rVV10": -2.89, "RPBE": -2.13, "rev-vdW-DF2": -2.56, "HSE06": -2.56}, {"member": "Cl", "note": "Back bonds broken in the cell, besides those of the atoms that were exchanged: 4. Added atoms that lie beneath a neighbour: 0. Atoms other than H, N, O, S and halogens that lie over 1.2 Å from the starting places that they best match: 1 Hf (up to 1.8 Å). New bonds among the surface's own atoms: 3 Hf–O. These changes count from the rearranged start. Of the back bonds of the surface as it was first made it breaks fewer (2), so some may only undo that rearrangement.", "r²SCAN+rVV10": -2.0, "RPBE": -1.08, "rev-vdW-DF2": -1.73, "HSE06": -1.64}, {"member": "Br", "note": "Back bonds broken in the cell, besides those of the atoms that were exchanged: 4. Added atoms that lie beneath a neighbour: 0. Atoms other than H, N, O, S and halogens that lie over 1.2 Å from the starting places that they best match: 1 Hf (up to 1.8 Å). New bonds among the surface's own atoms: 3 Hf–O. These changes count from the rearranged start. Of the back bonds of the surface as it was first made it breaks fewer (2), so some may only undo that rearrangement.", "r²SCAN+rVV10": -1.96, "RPBE": -0.91, "rev-vdW-DF2": -1.66, "HSE06": -1.56}], "agreement": {"margin": 0.03, "all methods": {"on_each_member's_sign": {"agree": 3, "disagree": 0}, "on_each_pair's_order": {"agree": 3, "disagree": 0}}, "RPBE against r²SCAN+rVV10": {"on_each_member's_sign": {"agree": 3, "disagree": 0}, "on_each_pair's_order": {"agree": 3, "disagree": 0}, "mean_difference": 0.91, "mean_absolute_difference_as_percent_of_the_mean_size": 39.9, "mean_absolute_difference_in_changes_between_members_as_percent_of_their_mean_size": 31.2}, "rev-vdW-DF2 against r²SCAN+rVV10": {"on_each_member's_sign": {"agree": 3, "disagree": 0}, "on_each_pair's_order": {"agree": 3, "disagree": 0}, "mean_difference": 0.3, "mean_absolute_difference_as_percent_of_the_mean_size": 13.1, "mean_absolute_difference_in_changes_between_members_as_percent_of_their_mean_size": 6.5}, "HSE06 against r²SCAN+rVV10": {"on_each_member's_sign": {"agree": 3, "disagree": 0}, "on_each_pair's_order": {"agree": 3, "disagree": 0}, "mean_difference": 0.363, "mean_absolute_difference_as_percent_of_the_mean_size": 15.9, "mean_absolute_difference_in_changes_between_members_as_percent_of_their_mean_size": 7.5}}}, {"quantity": "the rise of the vacuum level over the slab's inside, in eV", "methods_and_checks": [{"for": ["F"], "about": "r²SCAN+rVV10, on the lowest structures that a search on learned potentials and DFT's relaxations found. A mean or a change counts from the starting surface. RPBE, rev-vdW-DF2 and HSE06 are single points on the r²SCAN+rVV10 structures and lattice, and of those only rev-vdW-DF2 has dispersion. The cell keeps the untreated lattice, so a modified layer can be strained. Energies have no zero-point, thermal or spin–orbit terms, and none is a barrier. These values haven't been checked against measurements. The starting surface is a rearranged form, which a search with nothing added found below the surface as it was first made."}, {"for": ["Cl", "Br"], "about": "r²SCAN+rVV10, on the lowest structures that a search on learned potentials and DFT's relaxations found. A mean or a change counts from the starting surface. RPBE, rev-vdW-DF2 and HSE06 are single points on the r²SCAN+rVV10 structures and lattice, and of those only rev-vdW-DF2 has dispersion. The cell keeps the untreated lattice, so a modified layer can be strained. Energies have no zero-point, thermal or spin–orbit terms, and none is a barrier. These values haven't been checked against measurements. The starting surface is a rearranged form, which a search with nothing added found below the surface as it was first made. A rebuilt layer's shift of levels depends on the structure that its search ended in, which all the methods share. In 76 such layers a second search moved it by a mean 22% (0.24 eV) in r²SCAN+rVV10, and by up to 2 eV, with a change of sign. It moved 78 plain overlayers' shifts by a mean 4%, and seven of those by 0.05 to 0.5 eV."}], "members": [{"member": "F", "r²SCAN+rVV10": -0.03, "RPBE": -0.02, "rev-vdW-DF2": -0.02, "HSE06": -0.03}, {"member": "Cl", "r²SCAN+rVV10": 0.1, "RPBE": 0.17, "rev-vdW-DF2": 0.08, "HSE06": 0.07}, {"member": "Br", "r²SCAN+rVV10": 0.09, "RPBE": 0.13, "rev-vdW-DF2": 0.03, "HSE06": 0.05}], "agreement": {"margin": 0.03, "all methods": {"on_each_member's_sign": {"agree": 1, "disagree": 0, "too_close_to_tell": 2}, "on_each_pair's_order": {"agree": 2, "disagree": 0, "too_close_to_tell": 1}}, "RPBE against r²SCAN+rVV10": {"on_each_member's_sign": {"agree": 2, "disagree": 0, "too_close_to_tell": 1}, "on_each_pair's_order": {"agree": 2, "disagree": 0, "too_close_to_tell": 1}, "mean_difference": 0.04, "mean_absolute_difference_as_percent_of_the_mean_size": 54.5, "mean_absolute_difference_in_changes_between_members_as_percent_of_their_mean_size": 46.2}, "rev-vdW-DF2 against r²SCAN+rVV10": {"on_each_member's_sign": {"agree": 1, "disagree": 0, "too_close_to_tell": 2}, "on_each_pair's_order": {"agree": 2, "disagree": 0, "too_close_to_tell": 1}, "mean_difference": -0.0233, "mean_absolute_difference_as_percent_of_the_mean_size": 40.9, "mean_absolute_difference_in_changes_between_members_as_percent_of_their_mean_size": 53.8}, "HSE06 against r²SCAN+rVV10": {"on_each_member's_sign": {"agree": 2, "disagree": 0, "too_close_to_tell": 1}, "on_each_pair's_order": {"agree": 2, "disagree": 0, "too_close_to_tell": 1}, "mean_difference": -0.0233, "mean_absolute_difference_as_percent_of_the_mean_size": 31.8, "mean_absolute_difference_in_changes_between_members_as_percent_of_their_mean_size": 30.8}}}, {"quantity": "the energy to take off HfX₄(g), in eV", "methods_and_checks": ["r²SCAN+rVV10. Each value is one local removal from the lowest structure that a search found, with ligands from within 5 Å. What stays behind was only relaxed, so a value is an upper bound, and can jump by several eV between members with the atom that was within reach and how well its hole heals. All the methods share those structures, so their agreement doesn't make such a jump a trend in etching. None has been checked against a measurement. RPBE, rev-vdW-DF2 and HSE06 are single points on the r²SCAN+rVV10 structures and lattice, and of those only rev-vdW-DF2 has dispersion. The cell keeps the untreated lattice, so a modified layer can be strained. Energies have no zero-point, thermal or spin–orbit terms, and none is a barrier."], "members": [{"member": "F", "note": "Bonds cut: 4 Hf–O and 6 Hf–F. It had 2 of its 4 ligands, and took 2 from other atoms.", "r²SCAN+rVV10": 6.99, "RPBE": 3.85, "rev-vdW-DF2": 5.93, "HSE06": 5.67}, {"member": "Cl", "note": "Bonds cut: 3 Hf–O and 5 Hf–Cl. It had 2 of its 4 ligands, and took 2 from other atoms.", "r²SCAN+rVV10": 5.0, "RPBE": 1.96, "rev-vdW-DF2": 4.27, "HSE06": 3.62}, {"member": "Br", "note": "Bonds cut: 3 Hf–O and 6 Hf–Br. It had 2 of its 4 ligands, and took 2 from other atoms.", "r²SCAN+rVV10": 4.68, "RPBE": 1.52, "rev-vdW-DF2": 3.97, "HSE06": 3.21}], "agreement": {"margin": 0.03, "all methods": {"on_each_member's_sign": {"agree": 3, "disagree": 0}, "on_each_pair's_order": {"agree": 3, "disagree": 0}}, "RPBE against r²SCAN+rVV10": {"on_each_member's_sign": {"agree": 3, "disagree": 0}, "on_each_pair's_order": {"agree": 3, "disagree": 0}, "mean_difference": -3.11, "mean_absolute_difference_as_percent_of_the_mean_size": 56.0, "mean_absolute_difference_in_changes_between_members_as_percent_of_their_mean_size": 5.2}, "rev-vdW-DF2 against r²SCAN+rVV10": {"on_each_member's_sign": {"agree": 3, "disagree": 0}, "on_each_pair's_order": {"agree": 3, "disagree": 0}, "mean_difference": -0.833, "mean_absolute_difference_as_percent_of_the_mean_size": 15.0, "mean_absolute_difference_in_changes_between_members_as_percent_of_their_mean_size": 15.2}, "HSE06 against r²SCAN+rVV10": {"on_each_member's_sign": {"agree": 3, "disagree": 0}, "on_each_pair's_order": {"agree": 3, "disagree": 0}, "mean_difference": -1.39, "mean_absolute_difference_as_percent_of_the_mean_size": 25.0, "mean_absolute_difference_in_changes_between_members_as_percent_of_their_mean_size": 6.5}}}]}